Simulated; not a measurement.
{"series": "Adsorption of the compounds MF3 on aminated monoclinic HfO₂(001), with 3.8 bridging NH₂ and 3.8 bridging OH per nm²", "what_changes": "the central atom M", "about": "These values are gathered from the members' own records, and the series may have further members that aren't given here. A pair of members is compared in the methods that have both. The methods disagree on it if two put it in opposite orders, each by more than any stated margin, and it's otherwise too close to tell if one is within that margin. Signs are counted likewise. A percentage is null where the mean size is within the margin. Agreement between methods doesn't show that they're right.", "quantities": [{"quantity": "adsorption energy, in eV", "methods_and_checks": ["Plane-wave PAW DFT, with one adsorbate in a periodic slab's cell. A learned potential proposed the poses, r²SCAN+rVV10 relaxed the best, and the other functionals took its lowest structure, which they relaxed again on metals and left as it was elsewhere, so another form may be lower in them. Each value is for the lowest structure found in which the adsorbate stays whole, counted from the clean slab and the free adsorbate, and is negative for binding. A member that reacted in every start, or in effect in its lowest structure, is missing. Reactions weren't searched for and no barrier was calculated, so a member with no remark on a lower product may be only metastable too. Members can also differ in their cell, as each one's coverage shows, and unlike surfaces in their slab's thickness and in how fully they're ended."], "members": [{"member": "BF3", "note": "0.9 per nm²; B bonded to the surface's O at 1.46 Å, hydrogen-bonded; counted from a metastable form of the clean slab; its class is unchecked against measurements", "r²SCAN+rVV10": -1.71, "rev-vdW-DF2": -1.38, "RPBE-D3": -1.14, "HSE06-D3": -1.6, "ωB97M-V": -1.71}, {"member": "NF3", "note": "0.9 per nm²; N partly bonded to the surface's Hf at 2.91 Å; counted from a metastable form of the clean slab; the search also met a lower product of a reaction, at -2.80 eV in r²SCAN+rVV10; its class is unchecked against measurements", "r²SCAN+rVV10": -0.39, "rev-vdW-DF2": -0.22, "RPBE-D3": -0.12, "HSE06-D3": -0.24, "ωB97M-V": -0.37}, {"member": "ClF3", "note": "0.9 per nm²; F bonded to the surface's Hf at 2.27 Å, hydrogen-bonded; counted from a metastable form of the clean slab; the search also met a lower product of a reaction, at -3.72 eV in r²SCAN+rVV10; its class is unchecked against measurements", "r²SCAN+rVV10": -0.88, "rev-vdW-DF2": -0.79, "RPBE-D3": -0.58, "HSE06-D3": -0.52, "ωB97M-V": -0.44}], "agreement": {"margin": 0.05, "all methods": {"on_each_member's_sign": {"agree": 3, "disagree": 0}, "on_each_pair's_order": {"agree": 3, "disagree": 0}}, "rev-vdW-DF2 against r²SCAN+rVV10": {"on_each_member's_sign": {"agree": 3, "disagree": 0}, "on_each_pair's_order": {"agree": 3, "disagree": 0}, "mean_difference": 0.197, "mean_absolute_difference_as_percent_of_the_mean_size": 19.8, "mean_absolute_difference_in_changes_between_members_as_percent_of_their_mean_size": 18.2}, "RPBE-D3 against r²SCAN+rVV10": {"on_each_member's_sign": {"agree": 3, "disagree": 0}, "on_each_pair's_order": {"agree": 3, "disagree": 0}, "mean_difference": 0.38, "mean_absolute_difference_as_percent_of_the_mean_size": 38.3, "mean_absolute_difference_in_changes_between_members_as_percent_of_their_mean_size": 22.7}, "HSE06-D3 against r²SCAN+rVV10": {"on_each_member's_sign": {"agree": 3, "disagree": 0}, "on_each_pair's_order": {"agree": 3, "disagree": 0}, "mean_difference": 0.207, "mean_absolute_difference_as_percent_of_the_mean_size": 20.8, "mean_absolute_difference_in_changes_between_members_as_percent_of_their_mean_size": 18.9}, "ωB97M-V against r²SCAN+rVV10": {"on_each_member's_sign": {"agree": 3, "disagree": 0}, "on_each_pair's_order": {"agree": 3, "disagree": 0}, "mean_difference": 0.153, "mean_absolute_difference_as_percent_of_the_mean_size": 15.4, "mean_absolute_difference_in_changes_between_members_as_percent_of_their_mean_size": 33.3}}}]}